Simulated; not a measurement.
{"formula": "Hf2NbRh5", "space_group": "Pbam", "property": "Bader charges", "method": {"name": "r²SCAN, with Bader's analysis of the density", "program": "our DFT code", "known_error": "In our tests on over 100 crystals, our DFT code's and VASP's mean charges of an element differed by 0.01 e in the median, and by about 0.3 e at most, in perchlorates, where our DFT code's match a calculation with all the electrons."}, "notes": ["Sites are numbered by element in the order of the structure's list, and are given only where an element's atoms differ by 0.05 e or more.", "A Bader charge is not an oxidation state: in a salt it's usually smaller, and in an alloy it also counts how the atoms share the space.", "Our own script averages the atoms' charges, and gives any maximum of the density on a bond between two like atoms of a non-metal or metalloid to those atoms.", "Electrons between the atoms, as in an electride, count as an atom's unless the density has a maximum there.", "The values leave out spin–orbit coupling."], "values": {"mean_charges_e": {"Hf": 1.74, "Nb": 1.4, "Rh": -0.98}, "charges_of_unlike_sites_e": {"Rh1": -0.97, "Rh2": -1.07, "Rh3": -0.89}, "mean_basin_volumes_Å3": {"Hf": 12.3, "Nb": 12.5, "Rh": 18.0}}, "structure": {"cell": {"a": 5.545, "b": 10.817, "c": 4.238}, "sites": [["Hf", "4g", 0.1606, 0.354, 0], ["Nb", "2b", 0, 0, 0.5], ["Rh", "2d", 0, 0.5, 0.5], ["Rh", "4g", 0.1813, 0.1037, 0], ["Rh", "4h", 0.093, 0.7613, 0.5]], "relaxed_in": "r²SCAN", "starting_structure": "a guess, made by putting other elements into another crystal's structure, and relaxing or resizing it with learned potentials"}, "ground_state": {"method": "r²SCAN", "program": "our DFT code", "energy_above_hull_meV_per_atom": 0, "magnetic_order": "none"}, "run_times": {"this_property": ["Our DFT code, r²SCAN single point with Bader charges (16 atoms, 378 k-points): 37 s on 16 vCPUs (Intel Xeon)."]}}